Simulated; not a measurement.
{"formula": "Ca3BiRu4O14", "space_group": "R-3m", "property": "magnetic ground state among collinear orders", "method": {"name": "r²SCAN", "program": "dft", "known_error": "On insulators without a U in our tests, it told rightly whether a magnet has a net moment or is an antiferromagnet in 124 of 135, missed measured ordered moments by 0.4 μB on average, and gave an order to 9 of 22 that really have none. Its competing phases and elements may have used any of our builds. Put on one zero, their energies agreed within 0.13 meV per atom in nine of ten, but about one magnetic run in fifty ended in another state."}, "notes": ["The moments are spins alone, and a site's is that within a sphere whose radius is about 0.4 of its atom's shortest bond. That holds only a third to three quarters of a 4d or 5d ion's spin.", "A label such as Ru1 counts that element's sites, in the structure's order.", "The values with spin–orbit coupling rest on a further run, with no atom moved and the spins started along c. All the others leave it out.", "With spin–orbit coupling a gap in r²SCAN is usually too narrow, so it needn't be nearer the real one than the gap without.", "The magnetic orders were compared without spin–orbit coupling, which is strong on Ru, and can change which is lowest."], "caution": "Some of these results are doubtful; see the notes after them.", "values": {"magnetic_order": "antiferromagnetic", "kind_of_order_is_decided_in_this_method": true, "net_moment_μB_per_formula_unit": 0.0, "site_moments_μB": {"Ru1": [1.41, -1.41], "Ru2": [1.09, -1.09], "O2": [0.14, -0.14, 0.0], "O3": [0.08, -0.08, 0.0]}, "with_spin_orbit": {"sizes_of_spin_moments_μB": {"Ru": {"from": 1.07, "to": 1.4}}}, "without_it_on_the_same_k_points": {"sizes_of_spin_moments_μB": {"Ru": {"from": 1.08, "to": 1.41}}}, "list_of_orders": [{"order": "the ground state's order (spins opposed in 2/3 of the Ru2–Ru2 pairs at 3.60 Å, 2/3 of the Ru1–Ru2 pairs at 3.61 Å and 1/3 of the Ru2–Ru2 pairs at 6.23 Å)", "energy_meV_per_magnetic_atom": -91}, {"order": "spins opposed in 2/3 of the Ru2–Ru2 pairs at 3.60 Å, 2/3 of the Ru1–Ru2 pairs at 3.61 Å and 2/3 of the Ru2–Ru2 pairs at 6.23 Å", "energy_meV_per_magnetic_atom": -89}, {"order": "spins opposed in none of the Ru2–Ru2 pairs at 3.60 Å, all of the Ru1–Ru2 pairs at 3.61 Å and none of the Ru2–Ru2 pairs at 6.23 Å", "energy_meV_per_magnetic_atom": -75}, {"order": "parallel spins", "energy_meV_per_magnetic_atom": 0}]}, "structure": {"cell": {"a": 7.201, "c": 17.653}, "sites": [["Ca", "9d", 0.5, 0, 0.5], ["Bi", "3a", 0, 0, 0], ["Ru", "3b", 0, 0, 0.5], ["Ru", "9e", 0.5, 0, 0], ["O", "6c", 0, 0, 0.1225], ["O", "18h", 0.1314, 0.8686, 0.4403], ["O", "18h", 0.1372, 0.8628, 0.6888]], "relaxed_in": "r²SCAN", "starting_structure": "a guess, made by putting other elements into another crystal's structure, and relaxing or resizing it with learned potentials"}, "ground_state": {"method": "r²SCAN", "program": "dft", "energy_above_hull_meV_per_atom": 0}, "notes_on_the_results": {"notes": ["By their coarse meshes of k-points, the list's energies can be several meV off.", "Spins are opposed in 2/3 of the Ru2–Ru2 pairs at 3.60 Å and in 2/3 of the Ru1–Ru2 pairs at 3.60 Å.", "This is the lowest state found from nine collinear starts. The list's distances and energies, per Ru, are from rougher runs with fewer k-points, on the structure relaxed from parallel spins. With the two compared states relaxed and with the full k-points, this state lies 113 meV per Ru below parallel spins. The list leaves out further states, from −69 up.", "In its magnetic order, a distortion shifts atoms by up to 0.05 Å, which is averaged out in the structure that is given. Before that averaging, Ru1 has 6 O (2 at 1.93, 2 at 1.94 and 2 at 1.98 Å); Ru2 has 6 O at 1.92 to 1.98 Å.", "Without a U, the gap in r²SCAN of a compound with moments on an open d shell can be several times too narrow."]}}